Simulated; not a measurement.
{"formula": "Na3V5O14", "space_group": "P31m", "property": "band gap", "method": {"name": "HSE06, without phonons or spin–orbit coupling, but for the values that name the coupling", "program": "dft", "known_error": "In our tests on 25 oxides of early transition metals to which it gave 2 to 4 eV, HSE06 missed the measured gap, mostly an edge of absorption, by 0.4 eV on average, and was usually too wide."}, "structure": {"cell": {"a": 8.621, "c": 4.78}, "sites": [["Na", "3c", 0.4094, 0, 0], ["V", "2b", "1/3", "2/3", 0.4016], ["V", "3c", 0.775, 0, 0.3899], ["O", "2b", "1/3", "2/3", 0.7421], ["O", "3c", 0.172, 0, 0.2971], ["O", "3c", 0.7667, 0, 0.7223], ["O", "6d", 0.1666, 0.7027, 0.2709]], "relaxed_in": "r²SCAN", "starting_structure": "a guess, made by putting other elements into another crystal's structure, and relaxing or resizing it with learned potentials"}, "values": {"band_gap_eV": 3.64, "gap_type": "indirect", "valence_top_at": "L", "conduction_bottom_at": "Γ", "least_direct_gap_eV": 3.7, "least_direct_gap_at": "Γ", "band_gap_with_spin_orbit_eV": 3.63}, "ground_state": {"method": "r²SCAN", "program": "dft", "energy_above_hull_meV_per_atom": 51, "band_gap_eV": 2.52, "magnetic_order": "none"}, "notes_on_the_results": {"notes": ["The gap with spin–orbit coupling is HSE06's, less the 0.01 eV that the coupling takes from the gap in r²SCAN on this structure."]}, "run_times": {"this_property": ["HSE06 single point with band energies (22 atoms, 45 k-points, bands at 3 k-points): 95 s on 16 vCPUs (Intel Xeon).", "r²SCAN+SOC single point with band energies (22 atoms, 45 k-points, with a search for the band edges over many further k-points): 74 s on 16 vCPUs (Intel Xeon).", "Together these used 45 vCPU-minutes.", "Of these, the runs added for a study of the band edges with spin–orbit coupling (methods run: r²SCAN+SOC) used 20 vCPU-minutes.", "A calculation may also rest on runs that weren't added for it."]}}